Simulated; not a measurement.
{"material": "Pm-3m ZrRh₃(110) on I4mm Pb₂ZrTiO₆(110) [perovskite (100)]", "family": "metals on semiconductors and insulators", "design": {"substrate": "Pb2ZrTiO6", "film": "ZrRh3", "fit": 1}, "method": "One abrupt interface between two stoichiometric slabs in vacuum, at 0 K, with the film strained to the substrate. Indices are on the axes of each space group's standard setting. Each crystal was relaxed beforehand in r²SCAN+rVV10 in VASP. The learned potential PET-MAD ranked its faces and endings, and with D3 chose the arrangement, and but for magnetic metals and some other magnets set the film's thinning and inner displacements and each slab's far face, which DFT holds as they are. r²SCAN+rVV10 in our DFT code (PAW, 480 eV, dipole correction) relaxed up to 6 Å on each side of the interface, and the same atoms of each slab alone, for up to three pairs of endings. The values are those of the pair with the highest work of separation less the cost of its two cuts, which is the potential's less what the bare slabs gain in DFT. Band edges are those of the unstrained bulk crystals in HSE06, plus any spin–orbit shift, lined up by the atoms' potentials in each slab's middle, and followed to the interface along any field there. The spin–orbit shifts of Pb₂ZrTiO₆ are HSE06's own, on that build. They're how far the whole zone's edges move, against the mean potential, when the coupling is turned on.", "check_against_measurements": {"summary": "The barriers were compared with published measurements on 249 pairs, whatever face was measured and with a pair's two barriers related by its measured gap, and were 0.45 eV off for electrons and 0.53 for holes (root mean square), with the largest misses on wide gaps. Their differences between two substrates under one metal beat predicting none, though for electrons only narrowly without the gaps of over 5 eV, but those between two metals on one substrate didn't: they were 0.44 eV off against 0.38, though 70% of those measured at 0.2 eV or more had the right sign. The works were compared with those of 62 pairs, mostly from liquid drops on ceramics or glass and then raised by 28% (the median by which the solid metals' calculated surface energies exceed their liquids' measured surface tensions), and were 0.76 J/m² too high on average, most of all on nitrides, SiC and diamond, and their differences were worse than predicting none (1.04 against 0.54 J/m²). The dipole is unchecked. Where two metals' barriers were calculated to differ by 0.65 eV or more, the measured difference was typically a third of that, so a ranking of metals is the calculation's, and may not hold in real contacts. The 25 electron barriers that were calculated at 0.6 eV or less, with 1.5 eV or more for holes, were 0.5 eV too low on average. About a fifth of the library was added after this comparison: most of its magnets, ordered alloys and semimetals, every crystal of over 24 atoms, and those with Pr, Nd or a noble gas. Eleven electron barriers with those metals, seven of them Cr's, were then 0.77 eV off, or 0.43 without Cr on BN, which was 2.2 eV too low. Three more were stopped unfinished.", "properties": {"electron barrier": {"bar": "missed, with an error in a change of substrate of 0.63 eV, against a bar of 0.40 and 1.31 for predicting no change", "least_change_taken_as_resolved": "0.65 eV"}, "hole barrier": {"bar": "missed, with an error in a change of substrate of 0.80 eV, against a bar of 0.40 and 1.71 for predicting no change", "least_change_taken_as_resolved": "0.8 eV"}}, "failed": {"a barrier's change between two metals on one substrate": "an error of 0.44 eV, against a bar of 0.40 and 0.38 for predicting no change", "work of separation": "an error in a change of 1.04 J/m², against a bar of 0.45 and 0.54 for predicting no change"}}, "known_limit": "Against measurements of liquid metals on crystals with a gap, this method's works of separation did worse than predicting no change. They are those of ideal, clean faces, and can be many times the measured ones, above all on diamond, SiC and nitrides. Our DFT code often warns that a k-mesh, which is shifted off Γ, lacks the crystal's symmetry. For 107 bulk crystals with that warning, the HSE06 gaps were within 0.1 eV of VASP's. Its effect on the slabs is untested.", "warnings": ["Pb₂ZrTiO₆ is a small ordered cell, which stands for a crystal whose mixed atoms are usually disordered. Its gap and band edges may differ from a random one's by a few tenths of an eV.", "Nothing tests how far the two crystals would react in time, or whether this interface could be grown. Other faces, endings or oxygen contents can give very different values."], "caution": "Some of these results are doubtful; see the notes after them.", "substrate": {"formula": "Pb2ZrTiO6", "space_group": "I4mm", "lattice_lengths_A": [5.683, 5.683, 8.287], "face": "(110)", "cells_in_the_ending": 1, "outer_planes_before_relaxing": "ZrTiO₄, Pb₂O₂ at 2.0 Å", "on_the_relaxed_bare_face": "each element's outermost atom lies at a depth of 0.0 Å for O, 0.2 Å for Zr, 0.3 Å for Ti and 1.6 Å for Pb", "hse06_gap_eV": 3.11, "r2scan_rvv10_gap_without_spin_orbit_coupling_eV": 2.58, "spin_orbit_coupling_included": true, "bare_ionisation_energy_eV": 6.0, "bare_electron_affinity_eV": 2.89}, "film": {"formula": "ZrRh3", "space_group": "Pm-3m", "lattice_lengths_A": [3.922, 3.922, 3.922], "face": "(110)", "cells_in_the_ending": 1, "outer_planes_before_relaxing": "Rh₂, ZrRh at 1.4 Å, Rh₂ at 2.8 Å", "on_the_relaxed_bare_face": "each element's outermost atom lies at a depth of 0.0 Å for Rh and 1.2 Å for Zr", "note": "The lattice lengths are the unstrained crystal's, and the bare levels the strained film's.", "bare_work_function_eV": 4.41}, "fit": "3 cells of ZrRh₃(110) on 2 of Pb₂ZrTiO₆(110), with [1-10] along [1-11], in 66.6 Å² and 160 atoms; the film is strained by +4.4% and −2.3% in the plane and +0.0% along its normal", "values": {"electron_barrier_eV": 0.81, "hole_barrier_eV": 2.3, "work_of_separation_J_per_m2": 2.23, "shortest_distance_across_A": 2.08, "interface_dipole_eV": 0.71}, "standard_errors": {"work_of_separation_J_per_m2": 0.1, "electron_barrier_eV": 0.19, "hole_barrier_eV": 0.19, "interface_dipole_eV": 0.06, "shortest_distance_across_A": 0.01}, "definitions": {"electron_barrier_eV": "The substrate's conduction edge less the Fermi level.", "hole_barrier_eV": "The Fermi level less the substrate's valence edge.", "work_of_separation_J_per_m2": "The energy to part the interface into two relaxed slabs, with the film still strained.", "shortest_distance_across_A": "The shortest distance between an atom of the substrate and one of the film.", "interface_dipole_eV": "How far joining raises the film's levels against the substrate's, from where a common vacuum level puts them.", "standard_errors": "Rough allowances for tied endings, a field in a slab, charge in r²SCAN's bands or a semimetal's gap on the k-mesh. They aren't statistical, and leave out the method's own error."}, "search": ["the learned potential PET-MAD, with D3's dispersion, relaxed 32 placings of 4 pairs of endings, and has a work of separation of 2.20 J/m² for this one", "Pb₂ZrTiO₆ ends, before relaxing and in one cell of its face, in ZrTiO₄, Pb₂O₂ at 2.0 Å", "ZrRh₃ ends, before relaxing and in one cell of its face, in Rh₂, ZrRh at 1.4 Å, Rh₂ at 2.8 Å", "Pb₂ZrTiO₆'s indices are on its ordered cell's axes, and its (110) is the (100) face of its parent perovskite"], "other_endings": ["in the same DFT with ZrRh₃ ending in ZrRh, Rh₂ at 1.4 Å, ZrRh at 2.8 Å, which ranks 0.21 J/m² behind: electron barrier 0.43 eV, hole barrier 2.68 eV, dipole +0.58 eV and work of separation 2.02 J/m², with a bare work function of 3.90 eV for ZrRh₃ and Zr–O nearest across (its joined cell's furthest atom, of Pb, moved 0.67 Å; less sure, for the start of a reaction or of mixing)", "in the same DFT with Pb₂ZrTiO₆ ending in Pb₂O₂, ZrTiO₄ at 2.1 Å and ZrRh₃ ending in ZrRh, Rh₂ at 1.4 Å, ZrRh at 2.8 Å, which ranks 0.58 J/m² behind: electron barrier 0.77 eV, hole barrier 2.34 eV, dipole +0.64 eV and work of separation 1.66 J/m², with a bare ionisation energy of 5.60 eV for Pb₂ZrTiO₆, a bare work function of 3.90 eV for ZrRh₃ and Zr–O nearest across (its joined cell's furthest atom, of Pb, moved 1.68 Å; less sure, for a rearranged joined cell and the start of a reaction or of mixing)", "another pair of endings ties with the first, in this ranking or in the potential's alone, so its values could have come first"], "bonding": "shortest distance across 2.08 Å (Rh–O, the film's atom first); contacts within 1.17 times their covalent radii and 0.7 Å of both atoms' shortest: Rh–O 12.0 per nm² at 2.08–2.29 Å, Rh–Ti 3.0 per nm² at 2.63 Å, Rh–Zr 7.5 per nm² at 2.73–3.23 Å, Zr–Ti 1.5 per nm² at 3.40 Å", "structure": {"cell_A": [[5.772, 0.0, 0.0], [-0.354, 11.539, 0.0], [0.0, 0.0, 46.08]], "symbols": "O Pb Pb O Zr Ti O O O O O Pb Pb O Zr Ti O O O O O Pb Pb O Zr Ti O O O O O Pb Pb O Zr Ti O O O O O Pb Pb O Zr Ti O O O O O Pb Pb O Zr Ti O O O O O Pb Pb O Zr Ti O O O O O Pb Pb O Zr Ti O O O O O Pb Pb O Zr Ti O O O O O Pb Pb O Zr Ti O O O O Zr Rh Rh Rh Zr Rh Rh Rh Zr Rh Rh Rh Zr Rh Rh Rh Zr Rh Rh Rh Zr Rh Rh Rh Zr Rh Rh Rh Zr Rh Rh Rh Zr Rh Rh Rh Zr Rh Rh Rh Zr Rh Rh Rh Zr Rh Rh Rh Zr Rh Rh Rh Zr Rh Rh Rh Zr Rh Rh Rh", "substrate_atoms": 100, "positions_from_the_learned_potential_A": [[4.8, 1.56, 6.9], [4.1, 3.86, 7.0], [1.29, 1.42, 6.93], [1.71, 3.7, 7.03], [4.5, 1.13, 8.9], [1.47, 4.09, 8.85], [3.43, 2.86, 8.95], [-0.03, 5.16, 8.79], [2.82, 5.53, 8.82], [0.63, 2.26, 9.0], [1.75, 3.92, 10.87], [1.43, 1.33, 11.01], [4.19, 4.09, 10.96], [4.72, 1.11, 10.99], [1.51, 4.14, 12.94], [4.49, 1.24, 12.94], [0.11, 5.5, 12.94], [3.18, 2.52, 12.94], [0.28, 2.45, 12.94], [3.16, 5.42, 12.94], [4.69, 1.05, 14.89], [4.25, 4.28, 14.95], [1.45, 1.39, 14.95], [1.72, 3.93, 15.01], [4.48, 1.25, 16.96], [1.52, 4.12, 16.96], [3.08, 2.61, 16.96], [0.2, 5.4, 16.96], [3.07, 5.33, 16.96], [0.36, 2.53, 16.96], [1.72, 3.93, 18.91], [1.45, 1.39, 18.97], [4.25, 4.28, 18.97], [4.69, 1.05, 19.03], [1.53, 4.12, 20.93], [4.46, 1.23, 20.99], [0.03, 5.41, 21.03], [3.2, 2.55, 20.96], [0.3, 2.43, 20.92], [3.13, 5.43, 20.97], [4.73, 1.28, 22.98], [4.43, 4.33, 22.74], [1.4, 1.15, 22.81], [1.59, 3.86, 22.98], [4.52, 1.41, 25.03], [1.57, 4.03, 24.79], [3.08, 2.8, 25.1], [0.08, 5.31, 24.96], [2.84, 5.45, 25.07], [0.38, 2.63, 25.32], [4.62, 7.33, 6.9], [3.92, 9.63, 7.0], [1.12, 7.19, 6.93], [1.54, 9.47, 7.03], [4.32, 6.9, 8.9], [1.3, 9.86, 8.85], [3.26, 8.63, 8.95], [-0.21, 10.93, 8.79], [2.64, 11.3, 8.82], [0.45, 8.03, 9.0], [1.57, 9.69, 10.87], [1.26, 7.1, 11.01], [4.01, 9.86, 10.96], [4.54, 6.88, 10.99], [1.33, 9.91, 12.94], [4.32, 7.01, 12.94], [-0.07, 11.27, 12.94], [3.0, 8.28, 12.94], [0.1, 8.22, 12.94], [2.98, 11.19, 12.94], [4.51, 6.82, 14.89], [4.07, 10.05, 14.95], [1.27, 7.16, 14.95], [1.54, 9.7, 15.01], [4.31, 7.02, 16.96], [1.34, 9.89, 16.96], [2.9, 8.38, 16.96], [0.03, 11.17, 16.96], [2.9, 11.1, 16.96], [0.18, 8.3, 16.96], [1.54, 9.7, 18.91], [1.27, 7.16, 18.97], [4.07, 10.05, 18.97], [4.51, 6.82, 19.03], [1.38, 9.86, 21.01], [4.33, 7.06, 21.01], [-0.0, 11.29, 21.08], [2.99, 8.29, 20.99], [0.09, 8.21, 20.97], [2.96, 11.25, 20.98], [4.38, 6.8, 22.99], [4.22, 9.89, 23.39], [1.48, 7.23, 23.19], [1.49, 9.71, 23.07], [4.39, 6.76, 25.11], [1.39, 9.9, 25.07], [2.89, 8.39, 24.88], [-0.02, 11.22, 24.86], [2.82, 11.24, 24.87], [0.08, 8.37, 24.87], [1.63, 2.2, 39.09], [4.52, 2.2, 39.18], [3.01, 4.12, 37.95], [0.14, 4.12, 37.95], [4.52, 2.2, 36.52], [1.63, 2.2, 36.52], [0.13, 4.12, 35.14], [3.02, 4.12, 35.14], [1.63, 2.2, 33.76], [4.52, 2.2, 33.76], [3.02, 4.12, 32.37], [0.13, 4.12, 32.37], [4.52, 2.24, 30.96], [1.63, 2.23, 30.93], [0.17, 4.11, 29.53], [2.98, 4.12, 29.53], [1.62, 2.11, 28.0], [4.51, 2.14, 28.16], [3.16, 4.11, 26.87], [-0.01, 4.17, 26.88], [1.52, 6.04, 39.09], [4.4, 6.04, 39.18], [2.89, 7.97, 37.95], [0.02, 7.96, 37.95], [4.4, 6.04, 36.52], [1.52, 6.04, 36.52], [0.01, 7.97, 35.14], [2.9, 7.97, 35.14], [1.51, 6.04, 33.76], [4.4, 6.04, 33.76], [2.9, 7.97, 32.37], [0.01, 7.97, 32.37], [4.4, 6.0, 30.96], [1.52, 6.01, 30.95], [0.03, 7.92, 29.65], [2.9, 7.93, 29.64], [1.53, 6.12, 28.08], [4.41, 6.11, 28.15], [2.92, 8.24, 26.96], [0.01, 8.23, 26.97], [1.4, 9.89, 39.09], [4.29, 9.89, 39.18], [3.13, 0.27, 37.95], [0.26, 0.27, 37.95], [4.28, 9.89, 36.52], [1.4, 9.89, 36.52], [0.25, 0.28, 35.14], [3.13, 0.27, 35.14], [1.4, 9.89, 33.76], [4.28, 9.89, 33.76], [3.13, 0.28, 32.37], [0.25, 0.28, 32.37], [4.28, 9.9, 31.05], [1.4, 9.89, 31.07], [0.25, 0.33, 29.62], [3.12, 0.33, 29.63], [1.4, 9.89, 28.46], [4.3, 9.88, 28.43], [2.84, 11.5, 26.96], [-0.1, 11.51, 26.94]], "relaxed_positions_A": [[4.8, 1.56, 6.9], [4.1, 3.86, 7.0], [1.29, 1.42, 6.93], [1.71, 3.7, 7.03], [4.5, 1.13, 8.9], [1.47, 4.09, 8.85], [3.43, 2.86, 8.95], [-0.03, 5.16, 8.79], [2.82, 5.53, 8.82], [0.63, 2.26, 9.0], [1.75, 3.92, 10.87], [1.43, 1.33, 11.01], [4.19, 4.09, 10.96], [4.72, 1.11, 10.99], [1.51, 4.14, 12.94], [4.49, 1.24, 12.94], [0.11, 5.5, 12.94], [3.18, 2.52, 12.94], [0.28, 2.45, 12.94], [3.16, 5.42, 12.94], [4.69, 1.05, 14.89], [4.25, 4.28, 14.95], [1.45, 1.39, 14.95], [1.72, 3.93, 15.01], [4.48, 1.25, 16.96], [1.52, 4.12, 16.96], [3.08, 2.61, 16.96], [0.2, 5.4, 16.96], [3.07, 5.33, 16.96], [0.36, 2.53, 16.96], [1.72, 3.93, 18.91], [1.45, 1.39, 18.97], [4.25, 4.28, 18.97], [4.69, 1.05, 19.03], [1.52, 4.13, 20.94], [4.47, 1.22, 20.99], [0.03, 5.42, 21.03], [3.21, 2.55, 20.96], [0.3, 2.43, 20.91], [3.12, 5.43, 20.96], [4.73, 1.26, 22.98], [4.42, 4.31, 22.77], [1.4, 1.18, 22.82], [1.58, 3.85, 22.98], [4.51, 1.4, 25.02], [1.57, 4.04, 24.8], [3.08, 2.81, 25.09], [0.08, 5.31, 24.94], [2.86, 5.43, 25.05], [0.35, 2.64, 25.28], [4.62, 7.33, 6.9], [3.92, 9.63, 7.0], [1.12, 7.19, 6.93], [1.54, 9.47, 7.03], [4.32, 6.9, 8.9], [1.3, 9.86, 8.85], [3.26, 8.63, 8.95], [-0.21, 10.93, 8.79], [2.64, 11.3, 8.82], [0.45, 8.03, 9.0], [1.57, 9.69, 10.87], [1.26, 7.1, 11.01], [4.01, 9.86, 10.96], [4.54, 6.88, 10.99], [1.33, 9.91, 12.94], [4.32, 7.01, 12.94], [-0.07, 11.27, 12.94], [3.0, 8.28, 12.94], [0.1, 8.22, 12.94], [2.98, 11.19, 12.94], [4.51, 6.82, 14.89], [4.07, 10.05, 14.95], [1.27, 7.16, 14.95], [1.54, 9.7, 15.01], [4.31, 7.02, 16.96], [1.34, 9.89, 16.96], [2.9, 8.38, 16.96], [0.03, 11.17, 16.96], [2.9, 11.1, 16.96], [0.18, 8.3, 16.96], [1.54, 9.7, 18.91], [1.27, 7.16, 18.97], [4.07, 10.05, 18.97], [4.51, 6.82, 19.03], [1.37, 9.87, 21.01], [4.33, 7.05, 21.01], [-0.01, 11.3, 21.08], [3.0, 8.29, 20.98], [0.09, 8.21, 20.97], [2.96, 11.24, 20.98], [4.39, 6.81, 22.97], [4.19, 9.91, 23.35], [1.46, 7.24, 23.17], [1.5, 9.71, 23.06], [4.39, 6.78, 25.09], [1.38, 9.91, 25.06], [2.89, 8.4, 24.9], [-0.03, 11.2, 24.89], [2.82, 11.23, 24.9], [0.08, 8.38, 24.89], [1.64, 2.2, 39.1], [4.53, 2.19, 39.18], [3.01, 4.12, 37.96], [0.15, 4.12, 37.96], [4.52, 2.2, 36.52], [1.64, 2.2, 36.53], [0.14, 4.12, 35.14], [3.02, 4.12, 35.14], [1.64, 2.2, 33.77], [4.52, 2.2, 33.77], [3.02, 4.12, 32.38], [0.14, 4.12, 32.38], [4.52, 2.23, 30.98], [1.64, 2.22, 30.95], [0.16, 4.12, 29.55], [3.0, 4.12, 29.54], [1.63, 2.12, 28.12], [4.51, 2.15, 28.17], [3.17, 4.1, 26.89], [-0.01, 4.14, 26.9], [1.52, 6.04, 39.1], [4.41, 6.04, 39.18], [2.9, 7.97, 37.96], [0.03, 7.96, 37.96], [4.41, 6.04, 36.52], [1.52, 6.04, 36.53], [0.02, 7.97, 35.14], [2.9, 7.96, 35.14], [1.52, 6.04, 33.77], [4.41, 6.04, 33.77], [2.9, 7.97, 32.38], [0.02, 7.97, 32.38], [4.4, 6.01, 30.98], [1.52, 6.01, 30.96], [0.02, 7.93, 29.65], [2.9, 7.94, 29.65], [1.52, 6.12, 28.15], [4.4, 6.1, 28.15], [2.91, 8.18, 26.97], [0.04, 8.16, 26.97], [1.4, 9.89, 39.1], [4.29, 9.89, 39.18], [3.13, 0.27, 37.96], [0.27, 0.27, 37.96], [4.29, 9.89, 36.52], [1.4, 9.89, 36.53], [0.26, 0.27, 35.14], [3.14, 0.27, 35.14], [1.4, 9.89, 33.77], [4.29, 9.89, 33.77], [3.14, 0.27, 32.38], [0.25, 0.27, 32.38], [4.29, 9.89, 31.03], [1.4, 9.89, 31.07], [0.25, 0.31, 29.64], [3.14, 0.32, 29.64], [1.4, 9.89, 28.46], [4.3, 9.89, 28.37], [2.81, 11.57, 26.97], [-0.09, 11.6, 26.95]], "largest_force_eV_per_A": 0.028}, "notes_on_the_results": {"warnings": ["The comparison with measurements had no search of the whole zone, and took every spin–orbit shift from r²SCAN, so it doesn't test how the edges of Pb₂ZrTiO₆ are found here."]}, "run_times": ["structure search with the learned potential PET-MAD and D3 (160 atoms): 635 s on 16 vCPUs (AMD EPYC).", "r²SCAN+rVV10 potentials and edges of a bulk crystal in our DFT code (10 atoms): 7 s on 16 vCPUs (AMD EPYC).", "HSE06 band edges of a bulk crystal in our DFT code (10 atoms): 39 s on 16 vCPUs (Intel Xeon).", "r²SCAN+rVV10 relaxation of a slab in our DFT code, 7 runs (60 to 160 atoms): 81 to 2,043 s each on 16 vCPUs (AMD EPYC, Intel Xeon).", "r²SCAN+rVV10 single point of a slab in our DFT code, 3 runs (160 atoms): 280 to 390 s each on 60 vCPUs (AMD EPYC, Intel Xeon).", "r²SCAN+rVV10 single point of a slab in our DFT code, 4 runs (60 to 100 atoms): 94 to 133 s each on 16 vCPUs (AMD EPYC).", "HSE06 band edges of Pb₂ZrTiO₆, at listed points and over the zone, in our DFT code (10 atoms): 21 s on 16 vCPUs (AMD EPYC).", "HSE06 band edges of Pb₂ZrTiO₆ over the zone, without and with spin–orbit coupling, each started from r²SCAN, in our DFT code (10 atoms): 351 s on 16 vCPUs (Intel Xeon)."]}